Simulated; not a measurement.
{"formula": "FrAl(NH2)4", "space_group": "P4/n", "property": "orbital make-up of the electronic states", "method": {"name": "r²SCAN+rVV10, with Löwdin's projections of the states", "program": "our DFT code", "known_error": "In our tests on 61 crystals, our DFT code and VASP agreed within 0.05 eV on a centre and 1 point on a share nine times in ten, but another choice of orbitals often changes a share by 10 to 60% of itself, and typically moves a centre by 0.1 eV, or by 0.3 for an early metal's d and 0.7 for a metal's p."}, "notes": ["Our DFT code projects the states on free atoms' orbitals, made orthogonal by Löwdin's method, and our own script averages over energy, so counts and shares are approximate.", "A shell's centre is the mean energy of the middle 80% of its filled states, over all its element's atoms, and its marks are the means around their 10% and 90% points. Its count includes its share of the bonds, so a formally empty shell has one too.", "What a shell has below the lowest energy that is counted, as in the 2s bands of N, O and F, is left out, so its count can be short.", "Energies are from the valence-band top, and states are counted down to −12 eV. A shell may have gaps between its marks, so its centre is a mean and needn't be a level. Weight in a distant band can pull a mark far out, and the centre too.", "The shares of the highest filled and the lowest empty state are means over any states that are degenerate with them. Those within 0.3 eV can differ, since a flatter band nearby can outweigh that state.", "The values leave out spin–orbit coupling.", "The remaining notes are on the crystal's structure and ground state.", "Nearly all the compounds of Fr from which the hull is built are copies of like elements' compounds, so a missing competing phase is likelier than usual.", "The gap in r²SCAN+rVV10 is typically 20 to 30% too narrow, by our tests."], "caution": "Some of these results are doubtful; see the notes after them.", "structure": {"origin_choice": 2, "cell": {"a": 7.482, "c": 5.271}, "sites": [["Fr", "2c", 0.25, 0.25, 0.2532], ["Al", "2a", 0.25, 0.75, 0], ["N", "8g", 0.0758, 0.6768, 0.2257], ["H", "8g", 0.0321, 0.4039, 0.795], ["H", "8g", 0.0728, 0.7328, 0.4007]], "relaxed_in": "r²SCAN+rVV10", "starting_structure": "a guess, made by putting other elements into another crystal's structure, with its cell estimated from like compounds, by learned potentials and a fit to DFT's volumes"}, "values": {"filled_shells": {"Al 3p": {"electrons_per_atom": 1.0, "centre_eV": -3.5, "lower_mark_eV": -6.4, "upper_mark_eV": -0.7}, "N 2p": {"electrons_per_atom": 4.5, "centre_eV": -3.24, "lower_mark_eV": -6.7, "upper_mark_eV": -0.3}, "H 1s": {"electrons_per_atom": 0.4, "centre_eV": -5.96, "lower_mark_eV": -7.2, "upper_mark_eV": -3.6}}, "shares_within_0.3_eV_of_the_valence_band_top_percent": {"N 2p": 95, "H 1s": 1, "the rest": 4}, "shares_within_0.3_eV_of_the_conduction_band_bottom_percent": {"H 1s": 11, "N 2p": 3, "the rest": 85}, "shares_of_the_highest_filled_state_percent": {"N 2p": 97, "the rest": 3}, "shares_of_the_lowest_empty_state_percent": {"H 1s": 11, "N 2p": 1, "the rest": 88}}, "ground_state": {"method": "r²SCAN+rVV10", "program": "our DFT code", "energy_above_hull_meV_per_atom": 0, "magnetic_order": "none"}, "notes_on_the_results": {"notes": ["The rest of the states lies in shells that aren't named, such as most elements' outer s, or in no orbital, as between the atoms. At the conduction-band bottom it is so large that the named shells are a poor description. Most metals' empty p shells aren't projected on, so their neighbours' counts and shares take in part of that weight."]}, "run_times": {"this_property": ["Our DFT code, r²SCAN+rVV10 single point with density of states (28 atoms, 80 k-points, 704-point k-mesh for the density of states): 31 s on 16 vCPUs (Intel Xeon)."]}}